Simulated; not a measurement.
{"formula": "Mg11Rh2", "space_group": "I-43m", "property": "Bader charges", "method": {"name": "r²SCAN, with Bader's analysis of the density", "program": "our DFT code", "known_error": "In our tests on over 100 crystals, our DFT code's and VASP's mean charges of an element differed by 0.01 e in the median, and by about 0.3 e at most, in perchlorates, where our DFT code's match a calculation with all the electrons."}, "notes": ["Sites are numbered by element in the order of the structure's list, and are given only where an element's atoms differ by 0.05 e or more.", "A Bader charge is not an oxidation state: in a salt it's usually smaller, and in an alloy it also counts how the atoms share the space.", "Our own script averages the atoms' charges, and gives any maximum of the density on a bond between two like atoms of a non-metal or metalloid to those atoms.", "Electrons between the atoms, as in an electride, count as an atom's unless the density has a maximum there."], "values": {"mean_charges_e": {"Mg": 1.21, "Rh": -6.49}, "charges_of_unlike_sites_e": {"Mg1": 1.39, "Mg2": 1.03, "Mg3": 1.24}, "mean_basin_volumes_Å3": {"Mg": 9.8, "Rh": 69.8}, "electrons_outside_the_atoms_per_formula_unit": 0.36}, "structure": {"cell": {"a": 10.018}, "sites": [["Mg", "8c", 0.0999, 0.0999, 0.0999], ["Mg", "12e", 0.3482, 0, 0], ["Mg", "24g", 0.197, 0.197, 0.557], ["Rh", "8c", 0.3353, 0.3353, 0.3353]], "relaxed_in": "r²SCAN", "starting_structure": "a guess, made by putting other elements into another crystal's structure, and relaxing or resizing it with learned potentials"}, "ground_state": {"method": "r²SCAN", "program": "our DFT code", "energy_above_hull_meV_per_atom": 6, "magnetic_order": "none"}, "notes_on_the_results": {"notes": ["The density has maxima away from the nuclei, whose 0.36 electrons per formula unit belong to no atom."]}, "run_times": {"this_property": ["Our DFT code, r²SCAN single point with Bader charges (26 atoms, 6×6×6 k-mesh): 20 s on 16 vCPUs (AMD EPYC)."]}}